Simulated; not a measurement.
{"property": "nucleation of a metal on a surface: a small cluster, flat against heaped", "metal": "Nb", "atoms": 5, "substrate": "bare Si(100), with buckled dimers (p(2×2))", "series": ["Nb clusters on bare Si(100), with buckled dimers (p(2×2)), by the number of atoms", "Clusters of 5 atoms on bare Si(100), with buckled dimers (p(2×2)), by the metal", "Clusters of 5 Nb atoms, by the substrate"], "slab": "The slab was cut from the bulk crystal, with 7 atomic layers and an H-capped back. The lowest 2 layers and their H are held. Its cell has 72 atoms. The p(2×2) buckling stands in for the real face's closely related c(4×2).", "method": "Plane-wave PAW DFT, with a dipole correction, a 2×2 k-mesh shifted off Γ and 0.03 eV of Gaussian smearing, from which the energies are extrapolated to none. r²SCAN+rVV10 (cutoff 510 eV) chose the structures. PBEsol (510 eV) and rev-vdW-DF2 (510 eV) relaxed those again wherever they give a value, with no wider search. All are on r²SCAN+rVV10's lattice. In the DFT code each final energy had a search for lower electronic states with collinear spins, which doesn't try every magnetic order. There is no spin–orbit, zero-point or thermal term, and no vibrations were calculated. The free atom is in each method's lowest state, which needn't be the real atom's.", "search": "The learned potentials PET-MAD-S v1.6.0 and PET-OMat-S v1.0.0 (with D3) and a third one relaxed 490 random, grown and altered starts, and any that split or came within 4.3 Å of its periodic image was dropped. r²SCAN+rVV10 at 450 eV on a 1×1 k-mesh shifted off Γ began to relax 27 of their low structures, and went on with 6, of which 3 had the full settings. A potential also chose some of the relaxations' steps, but every structure here ends on DFT's own forces (at most 0.06 eV/Å, or 0.08 in the other relaxed methods). In rev-vdW-DF2 the lone adatom is a lower one, at another site or spin than the one that is printed, from a separate search for its diffusion in the same cell. The clusters had no such search, so that is left out of the agreement on the binding's sign.", "definitions": "A cluster is heaped if an atom sits on top of others, or stands over 1.2 Å above one and clearly further from the slab, so an upright one counts. Any other is called flat, and can be tilted, puckered or even three-dimensional. Either may be a saddle. One under which a bond of the slab has parted counts apart, as reacted. Reactions, alloying and defects weren't searched for. But for their difference, the energies are of the lower of flat and heaped, and a positive binding is a gain.", "known_errors": "This method missed our own marks against measurements. In r²SCAN+rVV10, dimers' binding on metals had a median error of 47% (0.09 eV; always guessing the measured median gives 34%), too strong in 6 of 14, with the right sign in 10 of 11 changes over 0.1 eV. Lone atoms' binding, nearly all on metals, had a median error of 26% (0.53 eV; always guessing the measured median gives 15%), too strong in 21 of 26, with the right sign in 48 of 62 changes over 0.1 eV. Whether the flat cluster of six is the lower gave the observed wetting in 50 of 59 pairs, and wrongly said 'wets' in 9 and 'does not wet' in 0, while guessing that metals alone are wetted gets 50. No nitride, silica or passivated face was among these. A search of twice the effort from another seed, on 25 random pairs of this sort, ended over 0.1 eV lower for 8 of 129 structures and as much higher for 1 (by at most 1.2 eV, or 11% of that one's binding against free atoms). It found 6 forms that the first hadn't, and missed 3. With a denser mesh (and a metal one layer thicker) or a wider sheet, the binding per atom of 12 clusters of four against free atoms moved by at most 0.09 eV (2%). Heaped less flat moved by at most 0.11 eV (10% of its mean size), but for one case whose new search missed the lowest heap, by 2.0 eV.", "doubts": ["Some of these results are doubtful; see the notes after them."], "note": "Its flat form's atoms differ in height by 2.0 Å, so that form isn't a level layer.", "changes_of_form": ["In PBEsol the flat cluster reacted with the surface."], "structures_in_r²SCAN+rVV10": {"surface_cell_ang": [[10.87, 0.0], [0.0, 10.87]], "flat": {"shape": "three-dimensional", "raised_atoms": 0, "distances_between_neighbours_ang": [2.6, 2.65, 2.67, 2.81, 2.81, 2.97, 2.99, 3.27], "each_atom's_nearest_in_the_slab_ang": ["Si 2.59, Si 2.60, Si 2.68", "Si 2.65, Si 2.71, Si 2.72, Si 2.74, Si 2.75, Si 2.85", "Si 2.60, Si 2.61, Si 2.66", "Si 2.60, Si 2.65, Si 2.70, Si 2.79, Si 2.79", "Si 2.44, Si 2.55, Si 2.73"], "heights_over_the_clean_slab's_highest_atom_but_H_ang": [0.87, -1.09, 0.88, -0.85, 0.81], "largest_move_of_a_slab_atom_but_H_ang": 1.0, "bader_charge_e": 3.06, "atoms'_Hirshfeld_moments_muB": [0.5, -0.1, 0.4, -0.1, 0.3], "moment_of_the_cell_muB": 1.0, "highest_filled_and_lowest_empty_level_on_the_mesh_from_the_vacuum_eV": [-4.4, -4.06], "binding_within_the_cluster_lifted_off_and_frozen_eV": 13.18, "binding_of_that_frozen_cluster_to_the_slab_eV": 17.03, "distance_to_its_periodic_image_ang": 6.8, "atoms_from_its_middle_ang": ["Nb -0.42 1.13 0.75", "Nb -0.58 -0.88 -1.21", "Nb 1.64 -0.57 0.76", "Nb 1.78 1.37 -0.98", "Nb -2.42 -1.06 0.68"], "nearest_slab_atoms_ang": ["Si -2.88 1.21 -0.09", "Si -3.28 -0.88 -1.71", "Si -0.79 1.71 -1.75", "Si 0.81 0.40 -3.17", "Si 1.20 -2.83 -0.45", "Si 4.01 -0.15 -0.27", "Si 2.20 -1.11 -1.79", "Si 0.17 3.54 -0.27", "Si -1.93 -2.42 -2.99", "Si -4.93 -1.77 -0.14", "Si -0.60 -3.87 -1.59", "Si 3.48 3.16 -2.80", "Si -0.58 -1.05 -4.39", "Si 4.91 1.70 -1.54", "Si 2.04 4.59 -1.48"]}, "heaped": {"shape": "three-dimensional", "raised_atoms": 1, "distances_between_neighbours_ang": [2.64, 2.65, 2.66, 2.86, 2.89, 2.9, 2.91, 3.26], "each_atom's_nearest_in_the_slab_ang": ["Si 2.58, Si 2.64, Si 2.69, Si 2.79, Si 2.82", "Si 2.64, Si 2.68, Si 2.74, Si 2.76, Si 2.77, Si 2.81", "Si 2.57, Si 2.60, Si 2.62", "Si 2.57, Si 2.64, Si 2.64", "Si 2.44, Si 2.55, Si 2.77"], "heights_over_the_clean_slab's_highest_atom_but_H_ang": [-0.91, -1.09, 0.91, 0.86, 0.84], "largest_move_of_a_slab_atom_but_H_ang": 1.05, "bader_charge_e": 3.0, "atoms'_Hirshfeld_moments_muB": [0.0, 0.0, 0.7, 0.7, 0.5], "moment_of_the_cell_muB": 3.0, "highest_filled_and_lowest_empty_level_on_the_mesh_from_the_vacuum_eV": [-4.34, -4.03], "binding_within_the_cluster_lifted_off_and_frozen_eV": 13.27, "binding_of_that_frozen_cluster_to_the_slab_eV": 17.02, "distance_to_its_periodic_image_ang": 7.0, "atoms_from_its_middle_ang": ["Nb -1.80 -1.35 -1.03", "Nb 0.53 0.91 -1.21", "Nb 0.46 -1.18 0.78", "Nb -1.53 0.59 0.74", "Nb 2.34 1.03 0.72"], "nearest_slab_atoms_ang": ["Si 2.90 -1.22 -0.02", "Si 3.25 0.93 -1.66", "Si -1.20 2.89 -0.36", "Si -0.81 -0.33 -3.18", "Si 0.77 -1.66 -1.75", "Si -0.13 -3.50 -0.28", "Si -3.96 0.20 -0.20", "Si -2.22 1.15 -1.75", "Si 1.94 2.47 -2.97", "Si 4.89 1.77 -0.08", "Si -3.50 -3.06 -2.84", "Si 0.58 3.91 -1.58", "Si -2.01 -4.41 -1.55", "Si -4.89 -1.62 -1.52", "Si 0.59 1.12 -4.38", "Si -2.23 -1.75 -4.36"]}, "reacted": {"shape": "three-dimensional", "distances_between_neighbours_ang": [2.31, 2.85, 2.85, 2.85, 2.87, 2.87, 3.19], "each_atom's_nearest_in_the_slab_ang": ["Si 2.61, Si 2.61, Si 2.74", "Si 2.49, Si 2.49, Si 2.55, Si 2.55, Si 2.68, Si 2.78", "Si 2.54, Si 2.66, Si 2.69, Si 2.70, Si 2.78, Si 2.83", "Si 2.56, Si 2.56, Si 2.67", "Si 2.54, Si 2.66, Si 2.69, Si 2.70, Si 2.78, Si 2.83"], "heights_over_the_clean_slab's_highest_atom_but_H_ang": [0.94, 0.52, -1.18, 0.85, -1.18], "slab_bonds_parted": {"Si–Si": 2}, "largest_move_of_a_slab_atom_but_H_ang": 0.92, "bader_charge_e": 3.29, "atoms'_Hirshfeld_moments_muB": [0.4, 0.8, -0.2, 0.2, -0.2], "moment_of_the_cell_muB": 1.0, "highest_filled_and_lowest_empty_level_on_the_mesh_from_the_vacuum_eV": [-4.64, -4.38], "distance_to_its_periodic_image_ang": 7.4, "atoms_from_its_middle_ang": ["Nb -0.24 0.24 0.94", "Nb -2.23 2.23 0.53", "Nb -0.59 -1.67 -1.17", "Nb 1.39 -1.39 0.86", "Nb 1.67 0.59 -1.17"], "nearest_slab_atoms_ang": ["Si -1.78 4.60 -0.08", "Si -4.60 1.78 -0.08", "Si 0.71 -0.71 -3.13", "Si 0.19 2.56 -0.17", "Si -2.56 -0.19 -0.17", "Si 3.72 -1.09 -0.16", "Si 1.09 -3.72 -0.16", "Si 2.03 -2.03 -1.65", "Si -3.48 3.48 -1.50", "Si -0.97 0.97 -1.60", "Si -2.29 -3.27 -2.69", "Si 3.27 2.29 -2.69", "Si 4.64 0.75 -1.46", "Si -0.75 -4.64 -1.46", "Si -0.94 -1.95 -4.19", "Si 1.95 0.94 -4.19", "Si -3.76 -1.86 -1.37", "Si 1.86 3.76 -1.37"]}}, "lone_adatom": {"binding_against_the_free_atom_eV": {"r²SCAN+rVV10": 5.75, "PBEsol": 6.75, "rev-vdW-DF2": 6.17}, "in_r²SCAN+rVV10": {"each_atom's_nearest_in_the_slab_ang": ["Si 2.45, Si 2.45, Si 2.46, Si 2.46, Si 2.64, Si 2.64"], "heights_over_the_clean_slab's_highest_atom_but_H_ang": [0.41], "largest_move_of_a_slab_atom_but_H_ang": 0.69, "bader_charge_e": 0.9, "atoms'_Hirshfeld_moments_muB": [0.8], "moment_of_the_cell_muB": 1.0, "highest_filled_and_lowest_empty_level_on_the_mesh_from_the_vacuum_eV": [-5.06, -4.66]}}, "free_atom's_unpaired_electrons": {"r²SCAN+rVV10": 5.0, "PBEsol": 5.0, "rev-vdW-DF2": 5.0, "HSE06+D3(BJ)": 5.0}, "bulk_metal_cohesive_energy_eV": {"r²SCAN+rVV10": 6.76, "PBEsol": 7.7, "rev-vdW-DF2": 7.34}, "clean_slab_in_r²SCAN+rVV10": {"band_edges_from_the_vacuum_on_a_2x2_mesh_through_Gamma_eV": [-5.36, -4.98]}, "other_runs": "Those of the lone adatom, the clean slab and the other references are in this pair's record of two atoms, and each smaller cluster's in its own.", "notes_on_the_results": {"doubts": ["An atom of the flat cluster of 4 lies 0.9 Å below the slab's highest atom but H, and so in the surface or a hollow of it.", "Under the heaped cluster of 4, a slab atom over 4.5 Å away moved by 0.9 Å, so its energy may include a change of the surface itself.", "An atom of the heaped cluster of 4 lies 1.3 Å below the slab's highest atom but H, and so in the surface or a hollow of it.", "An atom of the flat cluster lies 1.1 Å below the slab's highest atom but H, and so in the surface or a hollow of it.", "An atom of the heaped cluster lies 1.1 Å below the slab's highest atom but H, and so in the surface or a hollow of it.", "The lone adatom is only metastable. A separate search found one that stretches or opens a bond of the surface, and is more strongly bound by 0.61 eV in r²SCAN+rVV10 (10% of its binding).", "With 5 Nb, a heaped structure that was about 0.7 eV lower on the rough settings didn't keep that form as it was relaxed further. So the heaped one that is left lies high, and the energies that would rest on it are left out.", "With 2, 3 and 5 Nb a reacted structure lies lower in r²SCAN+rVV10, so the intact ones that the energies use are only metastable.", "The program questioned the state or energy of the lone adatom in HSE06+D3(BJ) (dispersion_reference_change), the heaped cluster of 4 in HSE06+D3(BJ) (dispersion_reference_change), the free atom in PBEsol (fractionally_occupied_shell), the free atom in rev-vdW-DF2 (fractionally_occupied_shell) and the clean slab in HSE06+D3(BJ) (dispersion_reference_change)."]}, "run_times": ["relaxations with a learned potential, and not DFT, 5 runs (77 atoms): 1 to 15 s each on one shared H100.", "search for a cluster's structures on the learned potential PET-MAD-S v1.6.0 (77 atoms): 578 s on 8 vCPUs (AMD EPYC).", "search for a cluster's structures on the learned potential PET-OMat-S v1.0.0 (77 atoms): 347 s on 8 vCPUs (Intel Xeon).", "r²SCAN+rVV10 points of a first look at a cluster, in the DFT code, 13 runs (77 atoms): 13 to 26 s each on one H100.", "r²SCAN+rVV10 points of a first look at a cluster (first steps chosen on PET-MAD-S v1.6.0, corrected to them), in the DFT code, 7 runs (77 atoms): 21 to 35 s each on one H100.", "r²SCAN+rVV10 points of a first look at a cluster (first steps chosen on PET-OMat-S v1.0.0, corrected to them), in the DFT code, 7 runs (77 atoms): 19 to 21 s each on one H100.", "r²SCAN+rVV10 points that relax a cluster (first steps chosen on PET-MAD-S v1.6.0, corrected to them), in the DFT code, 4 runs (77 atoms): 24 to 62 s each on one H100.", "r²SCAN+rVV10 points that relax a cluster (first steps chosen on PET-OMat-S v1.0.0, corrected to them), in the DFT code, 2 runs (77 atoms): 19 to 22 s each on one H100.", "r²SCAN+rVV10 points that relax a cluster, with the search for lower states (first steps chosen on PET-MAD-S v1.6.0, corrected to them), in the DFT code, 3 runs (77 atoms): 37 to 66 s each on one H100.", "PBEsol points that relax a cluster, with the search for lower states (first steps chosen on PET-MAD-S v1.6.0, corrected to them), in the DFT code, 2 runs (77 atoms): 35 to 49 s each on one H100.", "rev-vdW-DF2 points that relax a cluster, with the search for lower states (first steps chosen on PET-MAD-S v1.6.0, corrected to them), in the DFT code, 2 runs (77 atoms): 29 to 41 s each on one H100.", "r²SCAN+rVV10 single points of a cluster lifted off its slab, with the search for lower states, in the DFT code, 2 runs (5 atoms): 26 s each on one H100."]}